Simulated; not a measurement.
{"material": "Fm-3m SrSe(100) on P-3m1 HfS₂(0001)", "family": "junctions of semiconductors and insulators", "design": {"substrate": "HfS2", "film": "SrSe", "fit": 1}, "method": "One abrupt interface between two stoichiometric slabs in vacuum, at 0 K, with the film strained to the substrate. Indices are on the axes of each space group's standard setting. Each crystal was relaxed beforehand in r²SCAN+rVV10 in VASP. The learned potential PET-MAD ranked its faces and endings, and with D3 chose the arrangement, and but for magnetic metals and some other magnets set the film's thinning and inner displacements and each slab's far face, which DFT holds as they are. r²SCAN+rVV10 in our DFT code (PAW, 480 eV, dipole correction) relaxed up to 6 Å on each side of the interface, and the same atoms of each slab alone, for up to three pairs of endings. The values are those of the pair with the highest work of separation less the cost of its two cuts, which is the potential's less what the bare slabs gain in DFT. Band edges are those of the unstrained bulk crystals in HSE06, plus any spin–orbit shift from r²SCAN in VASP, lined up by the atoms' potentials in each slab's middle, and followed to the interface along any field there.", "check_against_measurements": {"summary": "The valence offsets were compared with published measurements on 103 pairs, whatever face was measured, and the conduction offsets on 40, many of them derived from measured gaps. They were 0.91 and 0.93 eV off (root mean square). Half of the valence offsets were within 0.38 eV, but 19 missed by over 1 eV, and the worst by 3.9 eV. Sorted afterwards, those with a face that is said to be made neutral by a partly filled plane, or with a warning of a field, did no better than predicting no change, and those with a gap of over 6 eV were about 1.2 eV off. The work and the dipole are unchecked. About a fifth of the library was added after this comparison: most of its magnets, ordered alloys and semimetals, every crystal of over 24 atoms, and those with Pr, Nd or a noble gas.", "properties": {"valence offset": {"bar": "missed, with a mean error in a change of 0.92 eV, against a bar of 0.35 and 1.76 for predicting no change", "least_change_taken_as_resolved": "0.95 eV"}, "conduction offset": {"bar": "missed, with a mean error in a change of 0.70 eV, against a bar of 0.35 and 1.42 for predicting no change", "least_change_taken_as_resolved": "0.95 eV"}}}, "known_limit": "Our DFT code often warns that a k-mesh, which is shifted off Γ, lacks the crystal's symmetry. For 107 bulk crystals with that warning, the HSE06 gaps were within 0.1 eV of VASP's. Its effect on the slabs is untested.", "warnings": ["Nothing tests how far the two crystals would react in time, or whether this interface could be grown. Other faces, endings or oxygen contents can give very different values."], "substrate": {"formula": "HfS2", "space_group": "P-3m1", "lattice_lengths_A": [3.63, 3.63, 5.885], "face": "(0001)", "cells_in_the_ending": 1, "outer_planes_before_relaxing": "S, Hf at 1.4 Å, S at 2.9 Å", "on_the_relaxed_bare_face": "each element's outermost atom lies at a depth of 0.0 Å for S and 1.4 Å for Hf", "hse06_gap_eV": 1.85, "r2scan_rvv10_gap_without_spin_orbit_coupling_eV": 1.33, "spin_orbit_coupling_included": true, "bare_ionisation_energy_eV": 6.81, "bare_electron_affinity_eV": 4.96}, "film": {"formula": "SrSe", "space_group": "Fm-3m", "lattice_lengths_A": [6.251, 6.251, 6.251], "face": "(100)", "cells_in_the_ending": 1, "outer_planes_before_relaxing": "SrSe, SrSe at 3.1 Å", "on_the_relaxed_bare_face": "each element's outermost atom lies at a depth of 0.0 Å for Se and 0.1 Å for Sr", "note": "The lattice lengths are the unstrained crystal's, and the bare levels the strained film's.", "hse06_gap_eV": 2.94, "r2scan_rvv10_gap_without_spin_orbit_coupling_eV": 2.6, "spin_orbit_coupling_included": true, "bare_ionisation_energy_eV": 4.86, "bare_electron_affinity_eV": 1.92}, "fit": "3 cells of SrSe(100) on 5 of HfS₂(0001), with [001] along [1-100], in 57.1 Å² and 96 atoms; the film is strained by +0.6% and −3.2% in the plane and +0.6% along its normal", "values": {"valence_offset_eV": 1.43, "conduction_offset_eV": 2.52, "work_of_separation_J_per_m2": 0.33, "shortest_distance_across_A": 3.45, "interface_dipole_eV": -0.52, "alignment": "staggered (type II), with the lower conduction edge in HfS₂ and the higher valence edge in SrSe"}, "standard_errors": {}, "definitions": {"valence_offset_eV": "The film's valence edge less the substrate's.", "conduction_offset_eV": "The film's conduction edge less the substrate's.", "work_of_separation_J_per_m2": "The energy to part the interface into two relaxed slabs, with the film still strained.", "shortest_distance_across_A": "The shortest distance between an atom of the substrate and one of the film.", "interface_dipole_eV": "How far joining raises the film's levels against the substrate's, from where a common vacuum level puts them."}, "search": ["the learned potential PET-MAD, with D3's dispersion, relaxed 32 placings, and has a work of separation of 0.51 J/m² for this one", "HfS₂ ends, before relaxing and in one cell of its face, in S, Hf at 1.4 Å, S at 2.9 Å", "SrSe ends, before relaxing and in one cell of its face, in SrSe, SrSe at 3.1 Å"], "other_endings": [], "bonding": "shortest distance across 3.45 Å (Sr–S, the film's atom first); contacts within 1.17 times their covalent radii and 0.7 Å of both atoms' shortest: Sr–S 1.8 per nm² at 3.45 Å", "structure": {"cell_A": [[0.0, 6.287, 0.0], [-9.075, -3.144, 0.0], [0.0, 0.0, 53.76]], "symbols": "S Hf S S Hf S S Hf S S Hf S S Hf S S Hf S S Hf S S Hf S S Hf S S Hf S S Hf S S Hf S S Hf S S Hf S S Hf S S Hf S S Hf S S Hf S S Hf S S Hf S Sr Se Sr Se Sr Se Sr Se Sr Se Sr Se Sr Se Sr Se Sr Se Sr Se Sr Se Sr Se Sr Se Sr Se Sr Se Sr Se Sr Se Sr Se", "substrate_atoms": 60, "positions_from_the_learned_potential_A": [[-5.45, 1.04, 7.22], [-7.27, -0.01, 8.65], [-7.26, 2.09, 10.09], [-5.44, 1.05, 13.1], [-7.26, 0.0, 14.53], [-7.26, 2.1, 15.97], [-5.44, 1.05, 18.98], [-7.26, 0.0, 20.42], [-7.26, 2.1, 21.86], [-5.45, 1.05, 24.83], [-7.26, -0.01, 26.24], [-7.26, 2.08, 27.71], [-1.82, 1.04, 7.22], [-3.64, -0.01, 8.65], [-3.63, 2.09, 10.09], [-1.81, 1.05, 13.1], [-3.63, 0.0, 14.53], [-3.63, 2.1, 15.97], [-1.81, 1.05, 18.98], [-3.63, 0.0, 20.42], [-3.63, 2.1, 21.86], [-1.81, 1.04, 24.82], [-3.63, 0.01, 26.24], [-3.63, 2.12, 27.7], [-3.63, 4.18, 7.22], [-5.45, 3.13, 8.65], [-5.45, -1.06, 10.09], [-3.63, 4.19, 13.1], [-5.44, 3.14, 14.53], [-5.44, -1.05, 15.97], [-3.63, 4.19, 18.98], [-5.44, 3.14, 20.42], [-5.44, -1.05, 21.86], [-3.63, 4.2, 24.83], [-5.44, 3.15, 26.24], [-5.44, -1.03, 27.7], [-7.26, -2.1, 7.22], [-0.01, 6.27, 8.65], [-0.0, 2.09, 10.09], [-7.26, -2.1, 13.1], [0.0, 0.0, 14.53], [-0.0, 2.1, 15.97], [-7.26, -2.1, 18.98], [0.0, 0.0, 20.42], [-0.0, 2.1, 21.86], [-7.26, -2.11, 24.82], [-0.0, 6.27, 26.24], [-0.0, 2.07, 27.7], [-0.0, 4.18, 7.22], [-1.82, 3.13, 8.65], [-1.82, 5.23, 10.09], [-0.0, 4.19, 13.1], [-1.81, 3.14, 14.53], [-1.81, 5.24, 15.97], [-0.0, 4.19, 18.98], [-1.81, 3.14, 20.42], [-1.81, 5.24, 21.86], [-9.07, 1.03, 24.82], [-1.82, 3.14, 26.24], [-1.81, 5.23, 27.71], [-0.18, 3.78, 46.46], [-0.18, 0.63, 46.54], [-0.18, 0.63, 43.41], [-0.18, 3.77, 43.38], [-0.19, 3.77, 40.26], [-0.19, 0.63, 40.26], [-0.19, 0.63, 37.12], [-0.19, 3.77, 37.12], [-0.18, 3.78, 33.95], [-0.19, 0.63, 34.01], [-0.18, 0.64, 30.77], [-0.18, 3.79, 30.93], [-6.23, 3.78, 46.46], [-6.23, 0.63, 46.54], [-6.23, 0.63, 43.41], [-6.23, 3.77, 43.38], [-6.24, 3.77, 40.26], [-6.24, 0.63, 40.26], [-6.24, 0.63, 37.12], [-6.24, 3.77, 37.12], [-6.23, 3.78, 33.95], [-6.23, 0.63, 34.01], [-6.23, 0.64, 30.76], [-6.24, 3.77, 30.92], [-3.21, 0.63, 46.46], [-3.21, 3.78, 46.54], [-3.21, 3.78, 43.41], [-3.21, 0.63, 43.38], [-3.21, 0.63, 40.26], [-3.21, 3.77, 40.26], [-3.21, 3.77, 37.12], [-3.21, 0.63, 37.12], [-3.21, 0.63, 33.95], [-3.21, 3.77, 34.01], [-3.21, 3.77, 30.76], [-3.21, 0.62, 30.93]], "relaxed_positions_A": [[-5.45, 1.04, 7.22], [-7.27, -0.01, 8.65], [-7.26, 2.09, 10.09], [-5.44, 1.05, 13.1], [-7.26, 0.0, 14.53], [-7.26, 2.1, 15.97], [-5.44, 1.05, 18.98], [-7.26, 0.0, 20.42], [-7.26, 2.1, 21.86], [-5.43, 1.05, 24.84], [-7.25, -0.01, 26.27], [-7.25, 2.08, 27.73], [-1.82, 1.04, 7.22], [-3.64, -0.01, 8.65], [-3.63, 2.09, 10.09], [-1.81, 1.05, 13.1], [-3.63, 0.0, 14.53], [-3.63, 2.1, 15.97], [-1.81, 1.05, 18.98], [-3.63, 0.0, 20.42], [-3.63, 2.1, 21.86], [-1.81, 1.04, 24.84], [-3.62, 0.0, 26.28], [-3.62, 2.1, 27.72], [-3.63, 4.18, 7.22], [-5.45, 3.13, 8.65], [-5.45, -1.06, 10.09], [-3.63, 4.19, 13.1], [-5.44, 3.14, 14.53], [-5.44, -1.05, 15.97], [-3.63, 4.19, 18.98], [-5.44, 3.14, 20.42], [-5.44, -1.05, 21.86], [-3.62, 4.2, 24.84], [-5.43, 3.14, 26.28], [-5.44, -1.04, 27.72], [-7.26, -2.1, 7.22], [-0.01, 6.27, 8.65], [-0.0, 2.09, 10.09], [-7.26, -2.1, 13.1], [0.0, 0.0, 14.53], [0.0, 2.1, 15.97], [-7.26, -2.1, 18.98], [0.0, 0.0, 20.42], [0.0, 2.1, 21.86], [-7.25, -2.11, 24.84], [0.01, 6.27, 26.27], [0.01, 2.08, 27.73], [-0.0, 4.18, 7.22], [-1.82, 3.13, 8.65], [-1.82, 5.23, 10.09], [0.0, 4.19, 13.1], [-1.81, 3.14, 14.53], [-1.81, 5.24, 15.97], [0.0, 4.19, 18.98], [-1.81, 3.14, 20.42], [-1.81, 5.24, 21.86], [-9.07, 1.03, 24.84], [-1.81, 3.14, 26.27], [-1.8, 5.23, 27.73], [-0.18, 3.78, 46.44], [-0.18, 0.64, 46.53], [-0.18, 0.64, 43.4], [-0.18, 3.78, 43.37], [-0.18, 3.78, 40.25], [-0.18, 0.63, 40.25], [-0.18, 0.63, 37.1], [-0.18, 3.78, 37.1], [-0.18, 3.78, 33.97], [-0.18, 0.64, 33.97], [-0.18, 0.64, 30.85], [-0.18, 3.79, 30.88], [-6.23, 3.78, 46.44], [-6.23, 0.64, 46.53], [-6.23, 0.64, 43.4], [-6.23, 3.78, 43.37], [-6.23, 3.78, 40.25], [-6.23, 0.63, 40.25], [-6.23, 0.63, 37.1], [-6.23, 3.78, 37.1], [-6.23, 3.78, 33.97], [-6.23, 0.63, 33.97], [-6.23, 0.63, 30.84], [-6.23, 3.77, 30.88], [-3.2, 0.64, 46.44], [-3.2, 3.78, 46.53], [-3.2, 3.78, 43.4], [-3.2, 0.64, 43.37], [-3.21, 0.63, 40.25], [-3.21, 3.78, 40.25], [-3.21, 3.78, 37.1], [-3.21, 0.63, 37.1], [-3.21, 0.63, 33.97], [-3.21, 3.78, 33.97], [-3.2, 3.77, 30.84], [-3.2, 0.62, 30.88]], "largest_force_eV_per_A": 0.017}, "run_times": ["structure search with the learned potential PET-MAD and D3 (96 atoms): 65 s on 16 vCPUs (Intel Xeon).", "r²SCAN+rVV10 potentials and edges of a bulk crystal in our DFT code, 2 runs (2 to 3 atoms): 5 to 7 s each on 16 vCPUs (AMD EPYC, Intel Xeon).", "HSE06 band edges of a bulk crystal in our DFT code, 2 runs (2 to 3 atoms): 6 to 8 s each on 16 vCPUs (AMD EPYC).", "r²SCAN+rVV10 relaxation of a slab in our DFT code, 3 runs (36 to 96 atoms): 33 to 332 s each on 16 vCPUs (AMD EPYC, Intel Xeon).", "r²SCAN+rVV10 single point of a slab in our DFT code, 3 runs (36 to 96 atoms): 25 to 311 s each on 16 vCPUs (AMD EPYC)."]}